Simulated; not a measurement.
{"property": "nucleation of a metal on a surface: a small cluster, flat against heaped", "metal": "Rh", "atoms": 5, "substrate": "bare wurtzite ZnO(10-10)", "series": ["Rh clusters on bare wurtzite ZnO(10-10), by the number of atoms", "Clusters of 5 atoms on bare wurtzite ZnO(10-10), by the metal", "Clusters of 5 Rh atoms, by the substrate"], "slab": "The slab was cut from the bulk crystal, with 4 bilayers, of which the lowest 2 are held. Its back is bare and relaxed. Its cell has 128 atoms.", "method": "Plane-wave PAW DFT, with a dipole correction, a 2×2 k-mesh shifted off Γ and 0.03 eV of Gaussian smearing, from which the energies are extrapolated to none. r²SCAN+rVV10 (cutoff 570 eV) chose the structures. PBEsol (510 eV) and rev-vdW-DF2 (510 eV) relaxed those again wherever they give a value, with no wider search. All are on r²SCAN+rVV10's lattice. In the DFT code each final energy had a search for lower electronic states with collinear spins, which doesn't try every magnetic order. There is no spin–orbit, zero-point or thermal term, and no vibrations were calculated. The free atom is in each method's lowest state, which needn't be the real atom's.", "search": "The learned potentials PET-MAD-S v1.6.0 and PET-OMat-S v1.0.0 (with D3) and a third one relaxed 530 random, grown and altered starts, and any that split or came within 4.3 Å of its periodic image was dropped. r²SCAN+rVV10 at 450 eV on a 1×1 k-mesh shifted off Γ began to relax 22 of their low structures, and went on with 2, of which 2 had the full settings. A potential also chose some of the relaxations' steps, but every structure here ends on DFT's own forces (at most 0.06 eV/Å, or 0.08 in the other relaxed methods).", "definitions": "A cluster is heaped if an atom sits on top of others, or stands over 1.2 Å above one and clearly further from the slab, so an upright one counts. Any other is called flat, and can be tilted, puckered or even three-dimensional. Either may be a saddle. One under which a bond of the slab has parted counts apart, as reacted. Reactions, alloying and defects weren't searched for. But for their difference, the energies are of the lower of flat and heaped, and a positive binding is a gain.", "known_errors": "This method missed our own marks against measurements. In r²SCAN+rVV10, dimers' binding on metals had a median error of 47% (0.09 eV; always guessing the measured median gives 34%), too strong in 6 of 14, with the right sign in 10 of 11 changes over 0.1 eV. Lone atoms' binding, nearly all on metals, had a median error of 26% (0.53 eV; always guessing the measured median gives 15%), too strong in 21 of 26, with the right sign in 48 of 62 changes over 0.1 eV. Whether the flat cluster of six is the lower gave the observed wetting in 50 of 59 pairs, and wrongly said 'wets' in 9 and 'does not wet' in 0, while guessing that metals alone are wetted gets 50. No nitride, silica or passivated face was among these. A search of twice the effort from another seed, on 25 random pairs of this sort, ended over 0.1 eV lower for 8 of 129 structures and as much higher for 1 (by at most 1.2 eV, or 11% of that one's binding against free atoms). It found 6 forms that the first hadn't, and missed 3. With a denser mesh (and a metal one layer thicker) or a wider sheet, the binding per atom of 12 clusters of four against free atoms moved by at most 0.09 eV (2%). Heaped less flat moved by at most 0.11 eV (10% of its mean size), but for one case whose new search missed the lowest heap, by 2.0 eV.", "doubts": ["Some of these results are doubtful; see the notes after them."], "note": "Its flat form's atoms differ in height by 1.5 Å, so that form isn't a level layer.", "energies_eV": {"heaped less flat, for the whole cluster (positive if flat is lower)": {"r²SCAN+rVV10": -0.02, "PBEsol": 0.01, "rev-vdW-DF2": 0.08}, "binding per atom, against lone adatoms": {"r²SCAN+rVV10": 1.45, "PBEsol": 1.76, "rev-vdW-DF2": 1.59}, "binding of the last atom, against a lone adatom": {"r²SCAN+rVV10": 2.15, "PBEsol": 2.59, "rev-vdW-DF2": 2.42}, "energy per atom over the bulk metal": {"r²SCAN+rVV10": 2.0, "PBEsol": 2.16, "rev-vdW-DF2": 1.98}, "binding per atom, against free atoms": {"r²SCAN+rVV10": 3.79, "PBEsol": 4.52, "rev-vdW-DF2": 4.13}, "binding against two clusters, of 3 and 2 atoms": {"r²SCAN+rVV10": 2.1, "PBEsol": 3.0, "rev-vdW-DF2": 2.61}}, "agreement_on_the_sign": {"heaped less flat, for the whole cluster (positive if flat is lower)": "too close to tell, as a value is within 0.05 eV of zero", "binding per atom, against lone adatoms": "all 3 methods agree"}, "structures_in_r²SCAN+rVV10": {"surface_cell_ang": [[12.9, 0.0], [0.0, 10.39]], "flat": {"shape": "three-dimensional", "raised_atoms": 0, "distances_between_neighbours_ang": [2.35, 2.35, 2.36, 2.4, 2.42, 2.42], "each_atom's_nearest_in_the_slab_ang": ["Zn 2.99", "Zn 2.99", "O 2.26, O 2.26, Zn 2.53, Zn 2.53", "O 2.09", "O 2.09"], "heights_over_the_clean_slab's_highest_atom_but_H_ang": [3.07, 3.07, 1.59, 1.62, 1.62], "largest_move_of_a_slab_atom_but_H_ang": 0.5, "bader_charge_e": 0.3, "atoms'_Hirshfeld_moments_muB": [1.0, 1.0, 0.4, 0.3, 0.3], "moment_of_the_cell_muB": 3.0, "highest_filled_and_lowest_empty_level_on_the_mesh_from_the_vacuum_eV": [-4.38, -3.99], "binding_within_the_cluster_lifted_off_and_frozen_eV": 12.0, "binding_of_that_frozen_cluster_to_the_slab_eV": 6.93, "distance_to_its_periodic_image_ang": 7.2, "atoms_from_its_middle_ang": ["Rh -1.20 0.44 0.88", "Rh 1.20 0.44 0.88", "Rh 0.00 1.93 -0.60", "Rh 1.18 -1.40 -0.58", "Rh -1.18 -1.40 -0.58"], "nearest_slab_atoms_ang": ["O -1.62 -2.68 -2.17", "O 1.62 -2.68 -2.17", "O 1.50 2.59 -2.16", "O -1.50 2.59 -2.16", "Zn -1.52 0.57 -2.10", "Zn 1.52 0.57 -2.10", "Zn 0.00 -1.90 -3.10", "Zn 0.00 3.15 -3.24", "Zn -3.24 -1.95 -3.03", "Zn 3.24 -1.95 -3.03", "O 0.00 0.01 -3.32"]}, "heaped": {"shape": "three-dimensional", "raised_atoms": 1, "distances_between_neighbours_ang": [2.37, 2.41, 2.48, 2.48, 2.5, 2.5, 2.56, 2.56], "each_atom's_nearest_in_the_slab_ang": ["O 2.22", "O 2.22", "O 2.26, Zn 2.43", "O 2.26, Zn 2.44", "Zn 4.19"], "heights_over_the_clean_slab's_highest_atom_but_H_ang": [1.71, 1.71, 2.02, 2.02, 3.62], "largest_move_of_a_slab_atom_but_H_ang": 0.32, "bader_charge_e": 0.35, "atoms'_Hirshfeld_moments_muB": [1.1, 1.1, 1.2, 1.2, 0.4], "moment_of_the_cell_muB": 5.0, "highest_filled_and_lowest_empty_level_on_the_mesh_from_the_vacuum_eV": [-4.33, -4.16], "binding_within_the_cluster_lifted_off_and_frozen_eV": 12.83, "binding_of_that_frozen_cluster_to_the_slab_eV": 6.12, "distance_to_its_periodic_image_ang": 7.9, "atoms_from_its_middle_ang": ["Rh -1.21 -1.23 -0.50", "Rh 1.21 -1.23 -0.50", "Rh -1.19 1.31 -0.20", "Rh 1.18 1.31 -0.20", "Rh 0.00 -0.17 1.41"], "nearest_slab_atoms_ang": ["O -1.64 -2.68 -2.12", "O 1.63 -2.68 -2.12", "O -1.62 2.40 -2.12", "O 1.62 2.41 -2.12", "Zn -1.59 0.42 -2.43", "Zn 1.58 0.42 -2.43", "Zn 0.00 -2.02 -3.05", "O 0.00 -0.12 -3.44", "Zn 3.27 -2.08 -3.05", "Zn -3.28 -2.08 -3.05"]}}, "lone_adatom": {"binding_against_the_free_atom_eV": {"r²SCAN+rVV10": 2.34, "PBEsol": 2.75, "rev-vdW-DF2": 2.55}, "in_r²SCAN+rVV10": {"each_atom's_nearest_in_the_slab_ang": ["O 2.22, O 2.22"], "heights_over_the_clean_slab's_highest_atom_but_H_ang": [1.48], "largest_move_of_a_slab_atom_but_H_ang": 0.3, "bader_charge_e": 0.18, "atoms'_Hirshfeld_moments_muB": [1.2], "moment_of_the_cell_muB": 1.0, "highest_filled_and_lowest_empty_level_on_the_mesh_from_the_vacuum_eV": [-4.76, -4.04]}}, "free_atom's_unpaired_electrons": {"r²SCAN+rVV10": 3.0, "PBEsol": 3.0, "rev-vdW-DF2": 3.0, "HSE06+D3(BJ)": 3.0}, "bulk_metal_cohesive_energy_eV": {"r²SCAN+rVV10": 5.79, "PBEsol": 6.67, "rev-vdW-DF2": 6.11}, "clean_slab_in_r²SCAN+rVV10": {"band_edges_from_the_vacuum_on_a_2x2_mesh_through_Gamma_eV": [-5.91, -4.65]}, "other_runs": "Those of the lone adatom, the clean slab and the other references are in this pair's record of two atoms, and each smaller cluster's in its own.", "notes_on_the_results": {"doubts": ["The lone adatom is only metastable. A separate search found one that stretches or opens a bond of the surface, and is more strongly bound by 0.10 eV in r²SCAN+rVV10 (4% of its binding).", "With 2 Rh a reacted structure lies lower in r²SCAN+rVV10, so the intact ones that the energies use are only metastable."]}, "run_times": ["relaxations with a learned potential, and not DFT, 5 runs (133 atoms): 1 to 30 s each on one shared H100.", "search for a cluster's structures on the learned potential PET-MAD-S v1.6.0 (133 atoms): 923 s on 8 vCPUs (AMD EPYC).", "search for a cluster's structures on the learned potential PET-OMat-S v1.0.0 (133 atoms): 1,064 s on 8 vCPUs (AMD EPYC).", "r²SCAN+rVV10 points of a first look at a cluster, in the DFT code, 9 runs (133 atoms): 243 to 776 s each on 8 vCPUs (AMD EPYC, Intel Xeon).", "r²SCAN+rVV10 points of a first look at a cluster (first steps chosen on PET-MAD-S v1.6.0, corrected to them), in the DFT code, 6 runs (133 atoms): 297 to 715 s each on 8 vCPUs (AMD EPYC, Intel Xeon).", "r²SCAN+rVV10 points of a first look at a cluster (first steps chosen on PET-OMat-S v1.0.0, corrected to them), in the DFT code, 7 runs (133 atoms): 278 to 668 s each on 8 vCPUs (AMD EPYC, Intel Xeon).", "r²SCAN+rVV10 points that relax a cluster (first steps chosen on PET-MAD-S v1.6.0, corrected to them), in the DFT code (133 atoms): 195 s on 8 vCPUs (Intel Xeon).", "r²SCAN+rVV10 points that relax a cluster (first steps chosen on PET-OMat-S v1.0.0, corrected to them), in the DFT code (133 atoms): 205 s on 8 vCPUs (AMD EPYC).", "r²SCAN+rVV10 points that relax a cluster, with the search for lower states (first steps chosen on PET-MAD-S v1.6.0, corrected to them), in the DFT code (133 atoms): 1,567 s on 16 vCPUs (AMD EPYC).", "r²SCAN+rVV10 points that relax a cluster, with the search for lower states (first steps chosen on PET-OMat-S v1.0.0, corrected to them), in the DFT code (133 atoms): 5,165 s on 16 vCPUs (Intel Xeon).", "PBEsol points that relax a cluster, with the search for lower states (first steps chosen on PET-MAD-S v1.6.0, corrected to them), in the DFT code (133 atoms): 1,189 s on 16 vCPUs (AMD EPYC).", "rev-vdW-DF2 points that relax a cluster, with the search for lower states (first steps chosen on PET-MAD-S v1.6.0, corrected to them), in the DFT code (133 atoms): 2,963 s on 16 vCPUs (Intel Xeon).", "r²SCAN+rVV10 single points of a cluster lifted off its slab, with the search for lower states, in the DFT code, 2 runs (5 atoms): 2,292 to 2,627 s each on 8 vCPUs (Intel Xeon).", "PBEsol points that relax a cluster, with the search for lower states (first steps chosen on PET-OMat-S v1.0.0, corrected to them), in the DFT code (133 atoms): 1,348 s on 16 vCPUs (AMD EPYC).", "rev-vdW-DF2 points that relax a cluster, with the search for lower states (first steps chosen on PET-OMat-S v1.0.0, corrected to them), in the DFT code (133 atoms): 1,481 s on 16 vCPUs (AMD EPYC)."]}